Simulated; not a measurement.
{"title": "Ordered monolayers of R–OH (R = octadecyl) on bare Rh(111)", "method": "Plane-wave PAW DFT in VASP 6.6.1, at 0 K with no vibrations. rev-vdW-DF2 relaxed the structures, and r²SCAN+rVV10, optB88-vdW and BEEF-vdW are single points on those. The three vdW-DFs use VASP's recommended PAW datasets at 500 eV, and r²SCAN+rVV10 harder ones at 600 eV. The single points have real-space projectors, a dipole correction and on a metal a finer mesh of k-points than the relaxations. Smearing is Gaussian, of 0.15 eV on a metal and otherwise 0.03, and energies are extrapolated to none. At each density, rigid molecules with extended chains were packed from random starts, the learned potential PET-MAD-S with D3 relaxed and varied the best of those, and DFT relaxed the lowest few. The free molecule is the lowest of up to four conformers, with its chain extended.", "known_errors": "This kind of calculation missed our marks against measured monolayers, each of which was compared at its measured density, or else at the one with the lowest energy per molecule. For 33 layers the change of work function was off by 0.5 to 0.6 eV (69 to 87%, by the functional), mostly too negative, which is about as poor as guessing one value. Only 8 of those were measured from a clean face, and there rev-vdW-DF2 was off by 0.4 eV (56%). The tilts of 22 were off by 23° (109%), mostly too large. The thicknesses of 13 were off by 18%, and the densities of 18 by 19%, both mostly too small. The energies are unchecked. A second, harder search of 55 random layers found a packing over 0.1 eV lower for 3 of them, by up to 0.3 eV (16%). It moved their changes of work function, which depend strongly on the packing, by about 0.14 eV (12%) on average, and by up to 1.6 eV. Finer k-points moved 16 layers' energies by at most 0.02 eV (0.3% on average). The layer is a perfect crystal with at most three molecules in its cell, on a flat face. So small a cell can space the heads unevenly, which overstates a layer's crowding. A real layer has disordered chains, domains and pinholes, and may rebuild the face, as thiolates do on Cu, Ag and Au by binding adatoms. The search started from the stated form of the head, with acidic protons free to move, so another form may be lower. No barrier to forming the layer, or to its falling apart, was calculated. The energies leave out the entropy that a gas loses on binding, and any solvent, so they don't by themselves say which density forms. ", "face": {"name": "bare Rh(111)", "made": "The slab was cut from the bulk crystal, with 4 atomic layers. The lowest 2 are held at the bulk's places. It keeps the lattice constants of r²SCAN+rVV10, and was relaxed again in each layer's own cell.", "caveat": "In r²SCAN+rVV10 this slab is slightly lower with weak magnetic moments, which are probably an artefact of the functional."}, "molecule": {"formula": "C₁₈H₃₈O", "smiles": "OCCCCCCCCCCCCCCCCCC", "R": "octadecyl"}, "equation": "R–OH → RO* + ½ H₂", "notation": "* marks what is on the face, and a negative energy is downhill from the clean face and the gas. A tilt is from the face's normal, and the thickness runs from the clean face's highest atom to each molecule's highest, both other than H, and is averaged over the cell's molecules. The change of work function is that of the vacuum level over the face, against that under the slab.", "layers": [{"molecules_per_nm²": 5.36, "area_per_molecule_Å²": 18.6, "molecules_in_the_cell": 1, "k_points": "10×10", "energy_of_the_equation_per_molecule_eV": {"rev-vdW-DF2": -1.62, "r²SCAN+rVV10": -1.71, "optB88-vdW": -2.27, "BEEF-vdW": -1.19}, "energy_per_area_in_rev-vdW-DF2_eV_per_nm²": -8.7, "change_of_work_function_eV": {"rev-vdW-DF2": -1.66, "r²SCAN+rVV10": -1.56, "optB88-vdW": -1.61, "BEEF-vdW": -1.46}, "work_function_of_the_clean_slab_eV": {"rev-vdW-DF2": 5.46, "r²SCAN+rVV10": 5.25, "optB88-vdW": 5.47, "BEEF-vdW": 5.37}, "tilt_of_each_tail_degrees": [6], "thickness_Å": 24.1, "gauche_bonds_within_the_cell's_tails": 0, "each_molecule's_bonds_to_the_face_Å": ["O–Rh 2.11, O–Rh 2.13"], "packings_relaxed_with_the_potential": 51, "DFT's_other_packings_above_it_eV_per_molecule": [0.06, 0.23]}, {"molecules_per_nm²": 4.6, "area_per_molecule_Å²": 21.7, "molecules_in_the_cell": 2, "k_points": "5×9", "energy_of_the_equation_per_molecule_eV": {"rev-vdW-DF2": -1.78, "r²SCAN+rVV10": -1.94, "optB88-vdW": -2.44, "BEEF-vdW": -1.12}, "energy_per_area_in_rev-vdW-DF2_eV_per_nm²": -8.2, "change_of_work_function_eV": {"rev-vdW-DF2": -1.47, "r²SCAN+rVV10": -1.38, "optB88-vdW": -1.4, "BEEF-vdW": -1.27}, "work_function_of_the_clean_slab_eV": {"rev-vdW-DF2": 5.46, "r²SCAN+rVV10": 5.25, "optB88-vdW": 5.46, "BEEF-vdW": 5.36}, "tilt_of_each_tail_degrees": [37, 37], "thickness_Å": 19.9, "gauche_bonds_within_the_cell's_tails": 0, "each_molecule's_bonds_to_the_face_Å": ["O–Rh 2.10, O–Rh 2.16", "O–Rh 2.11, O–Rh 2.14"], "packings_relaxed_with_the_potential": 80, "DFT's_other_packings_above_it_eV_per_molecule": [0.01, 0.08]}, {"molecules_per_nm²": 4.02, "area_per_molecule_Å²": 24.9, "molecules_in_the_cell": 1, "k_points": "9×9", "energy_of_the_equation_per_molecule_eV": {"rev-vdW-DF2": -1.85, "r²SCAN+rVV10": -2.02, "optB88-vdW": -2.5, "BEEF-vdW": -1.25}, "energy_per_area_in_rev-vdW-DF2_eV_per_nm²": -7.4, "change_of_work_function_eV": {"rev-vdW-DF2": -2.04, "r²SCAN+rVV10": -1.97, "optB88-vdW": -2.01, "BEEF-vdW": -1.87}, "work_function_of_the_clean_slab_eV": {"rev-vdW-DF2": 5.49, "r²SCAN+rVV10": 5.24, "optB88-vdW": 5.46, "BEEF-vdW": 5.35}, "tilt_of_each_tail_degrees": [45], "thickness_Å": 18.0, "gauche_bonds_within_the_cell's_tails": 0, "each_molecule's_bonds_to_the_face_Å": ["O–Rh 2.13, O–Rh 2.14, O–Rh 2.14"], "packings_relaxed_with_the_potential": 62, "DFT's_other_packings_above_it_eV_per_molecule": [0.04, 0.08]}], "between_the_densities": {"molecules_per_nm²_with_the_lowest_energy_per_molecule": {"rev-vdW-DF2": 4.02, "r²SCAN+rVV10": 4.02, "optB88-vdW": 4.02, "BEEF-vdW": 4.02}, "one_density_is_within_0.05_eV_of_the_lowest_in_every_method": true, "energy_of_each_added_molecule_eV": {"from 4.02 to 4.60 per nm²": {"rev-vdW-DF2": -1.3, "r²SCAN+rVV10": -1.4, "optB88-vdW": -2.0, "BEEF-vdW": -0.2}, "from 4.60 to 5.36 per nm²": {"rev-vdW-DF2": -0.6, "r²SCAN+rVV10": -0.3, "optB88-vdW": -1.3, "BEEF-vdW": -1.6}}, "note": "An added molecule's energy is a small difference between two layers, which magnifies their errors several times."}, "structure_of_one_layer": {"molecules_per_nm²": 4.6, "cell_Å": [[-6.696, -6.959, 0.0], [4.018, -2.32, 0.0], [0.0, 0.0, 48.0]], "atoms_Å": ["Rh 2.68 -3.09 1.00 held", "Rh 0.00 -1.55 3.19 held", "Rh 1.34 -2.33 5.33", "Rh 2.67 -3.05 7.59", "Rh 0.00 -3.09 1.00 held", "Rh 1.34 -3.87 3.19 held", "Rh -1.32 -2.34 5.40", "Rh 0.07 -3.08 7.56", "Rh -2.68 -7.73 1.00 held", "Rh -5.36 -6.19 3.19 held", "Rh -4.03 -6.95 5.34", "Rh -2.69 -7.73 7.52", "Rh 1.34 -0.77 1.00 held", "Rh 2.68 -1.55 3.19 held", "Rh -0.02 -0.01 5.37", "Rh 1.32 -0.73 7.49", "Rh -1.34 -5.41 1.00 held", "Rh 0.00 -6.19 3.19 held", "Rh -2.67 -4.63 5.33", "Rh -1.39 -5.42 7.60", "Rh -4.02 -5.41 1.00 held", "Rh -2.68 -6.19 3.19 held", "Rh -1.34 -6.94 5.38", "Rh -4.06 -5.42 7.50", "Rh -2.68 -3.09 1.00 held", "Rh -1.34 -3.87 3.19 held", "Rh 0.03 -4.65 5.40", "Rh -2.67 -3.16 7.56", "O -2.62 -0.83 9.26", "C -2.71 0.27 10.16", "C -1.46 0.47 11.01", "C -1.72 1.55 12.06", "C -0.53 1.82 12.99", "C -0.87 2.84 14.07", "C 0.28 3.15 15.03", "C -0.09 4.17 16.10", "C 1.04 4.49 17.07", "C 0.65 5.51 18.14", "C 1.78 5.84 19.12", "C 1.38 6.87 20.18", "C 2.50 7.20 21.16", "C 2.10 8.22 22.23", "C 3.22 8.56 23.20", "C 2.81 9.55 24.29", "C 3.93 9.90 25.26", "C 3.51 10.88 26.36", "C 4.63 11.21 27.34", "H -3.60 0.09 10.80", "H -2.92 1.24 9.61", "H -1.19 -0.49 11.49", "H -0.62 0.75 10.35", "H -2.59 1.25 12.68", "H -2.01 2.49 11.56", "H -0.21 0.87 13.47", "H 0.33 2.17 12.40", "H -1.74 2.48 14.66", "H -1.20 3.78 13.60", "H 0.62 2.21 15.51", "H 1.15 3.52 14.45", "H -0.43 5.10 15.61", "H -0.97 3.80 16.67", "H 1.92 4.87 16.51", "H 1.39 3.56 17.56", "H -0.23 5.14 18.70", "H 0.31 6.44 17.64", "H 2.12 4.91 19.61", "H 2.65 6.22 18.55", "H 0.50 6.49 20.74", "H 1.04 7.80 19.68", "H 2.85 6.27 21.65", "H 3.38 7.59 20.60", "H 1.74 9.14 21.74", "H 1.23 7.82 22.79", "H 4.08 8.97 22.64", "H 3.59 7.63 23.68", "H 2.43 10.48 23.82", "H 1.95 9.13 24.86", "H 4.32 8.97 25.73", "H 4.79 10.33 24.70", "H 3.13 11.81 25.89", "H 2.65 10.45 26.91", "H 4.99 10.31 27.85", "H 4.30 11.93 28.11", "H 5.49 11.66 26.81", "O -1.94 -4.25 9.26", "C -2.89 -4.78 10.18", "C -3.34 -3.72 11.18", "C -2.22 -3.31 12.13", "C -2.64 -2.30 13.20", "C -1.51 -1.95 14.16", "C -1.89 -0.93 15.23", "C -0.74 -0.60 16.19", "C -1.11 0.42 17.27", "C 0.03 0.74 18.23", "C -0.35 1.76 19.31", "C 0.79 2.07 20.28", "C 0.40 3.08 21.36", "C 1.53 3.39 22.34", "C 1.14 4.39 23.43", "C 2.28 4.71 24.40", "C 1.89 5.67 25.51", "C 3.06 6.05 26.43", "C 2.67 7.02 27.54", "H -2.42 -5.64 10.70", "H -3.80 -5.19 9.64", "H -3.72 -2.85 10.61", "H -4.19 -4.13 11.75", "H -1.38 -2.90 11.53", "H -1.82 -4.21 12.63", "H -3.02 -1.38 12.71", "H -3.50 -2.70 13.77", "H -0.64 -1.57 13.58", "H -1.15 -2.88 14.65", "H -2.23 0.01 14.74", "H -2.76 -1.30 15.81", "H -0.40 -1.54 16.68", "H 0.13 -0.23 15.62", "H -1.99 0.05 17.84", "H -1.46 1.36 16.78", "H 0.90 1.11 17.66", "H 0.36 -0.20 18.72", "H -0.69 2.69 18.82", "H -1.22 1.38 19.88", "H 1.66 2.46 19.71", "H 1.13 1.13 20.76", "H 0.06 4.02 20.88", "H -0.47 2.69 21.92", "H 1.88 2.45 22.81", "H 2.40 3.79 21.78", "H 0.28 3.98 24.00", "H 0.78 5.32 22.96", "H 2.66 3.77 24.84", "H 3.13 5.14 23.82", "H 1.46 6.60 25.07", "H 1.08 5.22 26.12", "H 3.48 5.12 26.87", "H 3.86 6.49 25.81", "H 2.26 7.95 27.13", "H 3.54 7.28 28.17", "H 1.90 6.58 28.20"]}, "run_times": ["rev-vdW-DF2 relaxation of a molecule in VASP, with the learned potential PET-MAD-S choosing the steps, 2 runs (57 atoms): 377 to 434 s each on 32 vCPUs (AMD EPYC).", "single points of a molecule in VASP, in rev-vdW-DF2, optB88-vdW, BEEF-vdW (57 atoms): 462 s on 32 vCPUs (AMD EPYC).", "single points of a molecule in VASP, in r²SCAN+rVV10 (57 atoms): 810 s on 32 vCPUs (AMD EPYC).", "rev-vdW-DF2 relaxation of a molecule in VASP, with the learned potential PET-MAD-S choosing the steps (2 atoms): 160 s on 8 vCPUs (AMD EPYC).", "single points of a molecule in VASP, in rev-vdW-DF2, optB88-vdW, BEEF-vdW (2 atoms): 206 s on 8 vCPUs (AMD EPYC).", "single points of a molecule in VASP, in r²SCAN+rVV10 (2 atoms): 183 s on 8 vCPUs (AMD EPYC).", "search over packings with the learned potential PET-MAD-S and D3, 2 runs (68 to 72 atoms): 279 to 351 s each on 16 vCPUs (AMD EPYC).", "rev-vdW-DF2 relaxation in VASP, with the learned potential PET-MAD-S choosing the steps, 10 runs (68 to 140 atoms): 2,387 to 13,335 s each on 32 vCPUs (AMD EPYC, Intel Xeon).", "rev-vdW-DF2 relaxation in VASP, with the learned potential PET-MAD-S choosing the steps, 7 runs (12 to 28 atoms): 977 to 4,602 s each on 16 vCPUs (AMD EPYC, Intel Xeon).", "single points in VASP, in rev-vdW-DF2, optB88-vdW, BEEF-vdW, 4 runs (68 to 140 atoms): 2,076 to 9,147 s each on 32 vCPUs (AMD EPYC, Intel Xeon).", "single points in VASP, in r²SCAN+rVV10, 6 runs (12 to 140 atoms): 2,230 to 13,485 s each on 32 vCPUs (AMD EPYC, Intel Xeon).", "single points in VASP, in rev-vdW-DF2, with spin, 3 runs (68 to 140 atoms): 1,087 to 2,782 s each on 32 vCPUs (AMD EPYC, Intel Xeon).", "single points in VASP, in rev-vdW-DF2, optB88-vdW, BEEF-vdW, 4 runs (12 to 28 atoms): 2,897 to 7,260 s each on 16 vCPUs (AMD EPYC, Intel Xeon).", "search over packings with the learned potential PET-MAD-S and D3 (140 atoms): 720 s on 32 vCPUs (AMD EPYC)."]}